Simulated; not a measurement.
{"material": "Fm-3m Co(100) on F-43m ZnS(100)", "family": "metals on semiconductors and insulators", "design": {"substrate": "ZnS", "film": "Co Fm-3m", "fit": 1}, "method": "One abrupt interface between two stoichiometric slabs in vacuum, at 0 K, with the film strained to the substrate. Indices are on the axes of each space group's standard setting. Each crystal was relaxed beforehand in r²SCAN+rVV10 in VASP. The learned potential PET-MAD ranked its faces and endings, and with D3 chose the arrangement, and but for magnetic metals and some other magnets set the film's thinning and inner displacements and each slab's far face, which DFT holds as they are. r²SCAN+rVV10 in our DFT code (PAW, 480 eV, dipole correction) relaxed up to 6 Å on each side of the interface, and the same atoms of each slab alone, for up to three pairs of endings. The values are those of the pair with the highest work of separation less the cost of its two cuts, which is the potential's less what the bare slabs gain in DFT. Band edges are those of the unstrained bulk crystals in HSE06, plus any spin–orbit shift from r²SCAN in VASP, lined up by the atoms' potentials in each slab's middle, and followed to the interface along any field there.", "check_against_measurements": {"summary": "The barriers were compared with published measurements on 249 pairs, whatever face was measured and with a pair's two barriers related by its measured gap, and were 0.45 eV off for electrons and 0.53 for holes (root mean square), with the largest misses on wide gaps. Their differences between two substrates under one metal beat predicting none, though for electrons only narrowly without the gaps of over 5 eV, but those between two metals on one substrate didn't: they were 0.44 eV off against 0.38, though 70% of those measured at 0.2 eV or more had the right sign. The works were compared with those of 62 pairs, mostly from liquid drops on ceramics or glass and then raised by 28% (the median by which the solid metals' calculated surface energies exceed their liquids' measured surface tensions), and were 0.76 J/m² too high on average, most of all on nitrides, SiC and diamond, and their differences were worse than predicting none (1.04 against 0.54 J/m²). The dipole is unchecked. Where two metals' barriers were calculated to differ by 0.65 eV or more, the measured difference was typically a third of that, so a ranking of metals is the calculation's, and may not hold in real contacts. The 25 electron barriers that were calculated at 0.6 eV or less, with 1.5 eV or more for holes, were 0.5 eV too low on average. About a fifth of the library was added after this comparison: most of its magnets, ordered alloys and semimetals, every crystal of over 24 atoms, and those with Pr, Nd or a noble gas. Eleven electron barriers with those metals, seven of them Cr's, were then 0.77 eV off, or 0.43 without Cr on BN, which was 2.2 eV too low. Three more were stopped unfinished.", "properties": {"electron barrier": {"bar": "missed, with an error in a change of substrate of 0.63 eV, against a bar of 0.40 and 1.31 for predicting no change", "least_change_taken_as_resolved": "0.65 eV"}, "hole barrier": {"bar": "missed, with an error in a change of substrate of 0.80 eV, against a bar of 0.40 and 1.71 for predicting no change", "least_change_taken_as_resolved": "0.8 eV"}}, "failed": {"a barrier's change between two metals on one substrate": "an error of 0.44 eV, against a bar of 0.40 and 0.38 for predicting no change", "work of separation": "an error in a change of 1.04 J/m², against a bar of 0.45 and 0.54 for predicting no change"}}, "warnings": ["Nothing tests how far the two crystals would react in time, or whether this interface could be grown. Other faces, endings or oxygen contents can give very different values."], "caution": "Some of these results are doubtful; see the notes after them.", "substrate": {"formula": "ZnS", "space_group": "F-43m", "lattice_lengths_A": [5.37, 5.37, 5.37], "face": "(100)", "cells_in_the_ending": 2, "outer_planes_before_relaxing": "S, Zn₂ at 1.3 Å, S₂ at 2.7 Å", "on_the_relaxed_bare_face": "each element's outermost atom lies at a depth of 0.0 Å for S and 1.6 Å for Zn", "hse06_gap_eV": 3.4, "r2scan_rvv10_gap_without_spin_orbit_coupling_eV": 2.7, "spin_orbit_coupling_included": true, "bare_ionisation_energy_eV": 8.09, "bare_electron_affinity_eV": 4.68}, "film": {"formula": "Co", "space_group": "Fm-3m", "lattice_lengths_A": [3.502, 3.502, 3.502], "face": "(100)", "cells_in_the_ending": 1, "outer_planes_before_relaxing": "Co, Co at 1.8 Å", "note": "The lattice lengths are the unstrained crystal's, and the bare levels the strained film's.", "bare_work_function_eV": 4.57}, "fit": "5 cells of Co(100) on 2 of ZnS(100), with [031] along [001], in 28.8 Å² and 63 atoms; the film is strained by −3.0% and −3.0% in the plane and +3.3% along its normal", "values": {"electron_barrier_eV": 2.01, "hole_barrier_eV": 1.4, "work_of_separation_J_per_m2": 2.06, "shortest_distance_across_A": 2.23, "interface_dipole_eV": -2.12}, "standard_errors": {}, "definitions": {"electron_barrier_eV": "The substrate's conduction edge less the Fermi level.", "hole_barrier_eV": "The Fermi level less the substrate's valence edge.", "work_of_separation_J_per_m2": "The energy to part the interface into two relaxed slabs, with the film still strained.", "shortest_distance_across_A": "The shortest distance between an atom of the substrate and one of the film.", "interface_dipole_eV": "How far joining raises the film's levels against the substrate's, from where a common vacuum level puts them."}, "search": ["the learned potential PET-MAD, with D3's dispersion, relaxed 32 placings of 2 pairs of endings, and has a work of separation of 2.88 J/m² for this one", "ZnS(100) is made neutral by a partly filled outer plane, and ends, before relaxing and in 2 cells of its face, in S, Zn₂ at 1.3 Å, S₂ at 2.7 Å", "the potential has no spin, and was given Ni in place of Co", "in the search, ferromagnetic Co kept its bulk's structure throughout"], "other_endings": ["in the same DFT with ZnS ending in Zn, S₂ at 1.3 Å, Zn₂ at 2.7 Å, which ranks 0.72 J/m² behind: electron barrier 1.25 eV, hole barrier 2.16 eV, dipole +0.42 eV and work of separation 1.05 J/m², with a bare ionisation energy of 6.30 eV for ZnS and Co–S nearest across (its joined cell's furthest atom, of Zn, moved 1.40 Å; less sure, for a rearranged joined cell)"], "bonding": "shortest distance across 2.23 Å (Co–S, the film's atom first); contacts within 1.17 times their covalent radii and 0.7 Å of both atoms' shortest: Co–S 13.9 per nm² at 2.23–2.32 Å, Co–Zn 13.9 per nm² at 2.52–2.61 Å", "structure": {"cell_A": [[3.798, 3.798, 0.0], [-3.798, 3.798, 0.0], [0.0, 0.0, 44.8]], "symbols": "S Zn Zn S S Zn Zn S S Zn Zn S S Zn Zn S S Zn Zn S S Zn Zn S S Zn Zn S Co Co Co Co Co Co Co Co Co Co Co Co Co Co Co Co Co Co Co Co Co Co Co Co Co Co Co Co Co Co Co Co Co Co Co", "substrate_atoms": 28, "positions_from_the_learned_potential_A": [[-0.0, 1.9, 7.1], [-0.0, 0.45, 8.71], [-0.0, 3.35, 8.71], [1.89, 3.8, 9.98], [-1.9, 3.8, 9.97], [-1.88, 5.7, 11.33], [1.87, 5.7, 11.33], [-0.0, 1.9, 12.66], [-0.0, 5.7, 12.68], [-3.8, 3.8, 14.01], [0.0, 3.8, 14.01], [1.9, 3.8, 15.35], [-1.9, 3.8, 15.35], [1.9, 1.9, 16.7], [-1.9, 1.9, 16.7], [0.0, 1.9, 18.04], [0.0, 5.7, 18.04], [-3.8, 3.8, 19.38], [0.0, 3.8, 19.38], [1.9, 3.82, 20.74], [-1.89, 3.82, 20.69], [-1.88, 5.66, 22.06], [-1.98, 1.99, 22.04], [-0.01, 1.96, 23.36], [-0.03, 5.67, 23.44], [3.22, 3.86, 24.73], [0.57, 3.68, 24.82], [-1.87, 3.96, 25.57], [1.96, 4.0, 37.7], [-1.08, 6.28, 35.89], [1.96, 4.0, 34.08], [-1.08, 6.28, 32.27], [1.96, 4.0, 30.46], [-1.08, 6.28, 28.65], [1.96, 4.0, 26.84], [0.44, 7.04, 37.7], [1.2, 5.52, 35.89], [0.44, 7.04, 34.08], [1.2, 5.52, 32.27], [0.44, 7.04, 30.46], [1.2, 5.52, 28.65], [0.44, 7.04, 26.84], [1.2, 1.72, 37.7], [-1.84, 4.0, 35.89], [1.2, 1.72, 34.08], [-1.84, 4.0, 32.27], [1.2, 1.72, 30.46], [-1.84, 4.0, 28.65], [1.2, 1.72, 26.84], [-0.32, 4.76, 37.7], [0.44, 3.24, 35.89], [-0.32, 4.76, 34.08], [0.44, 3.24, 32.27], [-0.32, 4.76, 30.46], [0.44, 3.24, 28.65], [-0.32, 4.76, 26.84], [-1.08, 2.48, 37.7], [-0.32, 0.96, 35.89], [-1.08, 2.48, 34.08], [-0.32, 0.96, 32.27], [-1.08, 2.48, 30.46], [-0.32, 0.96, 28.65], [-1.08, 2.48, 26.84]], "relaxed_positions_A": [[-0.0, 1.9, 7.1], [-0.0, 0.45, 8.71], [-0.0, 3.35, 8.71], [1.89, 3.8, 9.98], [-1.9, 3.8, 9.97], [-1.88, 5.7, 11.33], [1.87, 5.7, 11.33], [-0.0, 1.9, 12.66], [-0.0, 5.7, 12.68], [-3.8, 3.8, 14.01], [0.0, 3.8, 14.01], [1.9, 3.8, 15.35], [-1.9, 3.8, 15.35], [1.9, 1.9, 16.7], [-1.9, 1.9, 16.7], [0.0, 1.9, 18.04], [0.0, 5.7, 18.04], [-3.8, 3.8, 19.38], [0.0, 3.8, 19.38], [1.9, 3.81, 20.73], [-1.9, 3.81, 20.67], [-1.88, 5.66, 22.03], [-1.92, 1.97, 22.02], [-0.01, 1.92, 23.33], [0.01, 5.69, 23.37], [3.25, 3.83, 24.65], [0.57, 3.75, 24.7], [-1.9, 3.95, 25.48], [1.95, 4.0, 37.75], [-1.09, 6.28, 35.94], [1.95, 4.0, 34.13], [-1.09, 6.28, 32.32], [1.95, 4.0, 30.52], [-1.1, 6.28, 28.7], [1.95, 3.99, 26.8], [0.43, 7.04, 37.75], [1.19, 5.52, 35.94], [0.43, 7.04, 34.13], [1.19, 5.52, 32.32], [0.43, 7.04, 30.51], [1.21, 5.51, 28.7], [0.4, 7.03, 26.97], [1.19, 1.72, 37.75], [-1.84, 4.0, 35.94], [1.19, 1.72, 34.13], [-1.84, 4.0, 32.32], [1.19, 1.72, 30.52], [-1.84, 4.0, 28.73], [1.2, 1.78, 26.9], [-0.33, 4.76, 37.75], [0.43, 3.24, 35.94], [-0.33, 4.76, 34.13], [0.43, 3.24, 32.32], [-0.32, 4.76, 30.51], [0.43, 3.25, 28.69], [-0.29, 4.77, 26.94], [-1.09, 2.48, 37.75], [-0.33, 0.96, 35.94], [-1.09, 2.48, 34.13], [-0.33, 0.96, 32.32], [-1.08, 2.48, 30.51], [-0.31, 0.96, 28.7], [-1.09, 2.42, 26.92]], "largest_force_eV_per_A": 0.049}, "notes_on_the_results": {"known_limit": "Against measurements of liquid metals on crystals with a gap, this method's works of separation did worse than predicting no change. They are those of ideal, clean faces, and can be many times the measured ones, above all on diamond, SiC and nitrides. Our DFT code often warns that a k-mesh, which is shifted off Γ, lacks the crystal's symmetry. For 107 bulk crystals with that warning, the HSE06 gaps were within 0.1 eV of VASP's. Its effect on the slabs is untested. ", "warnings": ["ZnS's bare levels, and so the dipole, are those of its partly filled plane, and may be far from a real surface's. So may the line-up, where the crystals hardly bond."]}, "run_times": ["structure search with the learned potential PET-MAD and D3 (63 atoms): 95 s on 16 vCPUs (Intel Xeon).", "r²SCAN+rVV10 potentials and edges of a bulk crystal in our DFT code (2 atoms): 4 s on 16 vCPUs (AMD EPYC).", "HSE06 band edges of a bulk crystal in our DFT code (2 atoms): 9 s on 16 vCPUs (Intel Xeon).", "r²SCAN+rVV10 relaxation of a slab in our DFT code, 5 runs (28 to 63 atoms): 16 to 1,018 s each on 16 vCPUs (AMD EPYC, Intel Xeon).", "r²SCAN+rVV10 single point of a slab in our DFT code, 5 runs (28 to 63 atoms): 21 to 417 s each on 16 vCPUs (AMD EPYC)."]}